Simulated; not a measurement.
{"formula": "Sr2EuI6", "space_group": "C2/m", "property": "magnetic ground state among collinear orders", "method": {"name": "r²SCAN+rVV10", "program": "dft", "known_error": "On compounds whose moments are Eu's in our tests, it told rightly whether a magnet has a net moment or is an antiferromagnet in 40 of 65, gave a net moment to 25 of the 51 antiferromagnets, and gave moments to all 6 that have no magnetic order. Its competing phases and elements may have used any of our builds. Put on one zero, their energies agreed within 0.13 meV per atom in nine of ten, but about one magnetic run in fifty ended in another state."}, "notes": ["The moments are spins alone, and a site's is that within a sphere whose radius is about 0.4 of its atom's shortest bond.", "The values with spin–orbit coupling rest on a further run, with no atom moved and the spins started along c. All the others leave it out.", "r²SCAN can make the volume of a compound of divalent Eu 5% too small.", "r²SCAN puts europium's filled 4f states too high, so the real gap may be much wider than r²SCAN's.", "With spin–orbit coupling a gap in r²SCAN+rVV10 is usually too narrow, so it needn't be nearer the real one than the gap without."], "caution": "Some of these results are doubtful; see the notes after them.", "structure": {"cell": {"a": 19.487, "b": 4.726, "c": 8.846, "beta": 97.41}, "sites": [["Sr", "4i", 0.3337, 0, 0.6685], ["Eu", "2a", 0, 0, 0], ["I", "4i", 0.1675, 0, 0.075], ["I", "4i", 0.1645, 0, 0.5876], ["I", "4i", 0.5028, 0, 0.7483]], "relaxed_in": "r²SCAN+rVV10", "starting_structure": "a guess, made by putting other elements into another crystal's structure, and relaxing or resizing it with learned potentials"}, "values": {"magnetic_order": "ferromagnetic", "kind_of_order_is_decided_in_this_method": false, "net_moment_μB_per_formula_unit": 7.0, "magnetisation_T": 0.2, "site_moments_μB": {"Eu": 6.93}, "with_spin_orbit": {"sizes_of_spin_moments_μB": {"Eu": 6.91}, "net_spin_moment_μB_per_formula_unit": 6.98}, "without_it_on_the_same_k_points": {"sizes_of_spin_moments_μB": {"Eu": 6.93}, "net_spin_moment_μB_per_formula_unit": 7.0}, "list_of_orders": [{"order": "parallel spins", "energy_meV_per_magnetic_atom": 0}, {"order": "spins opposed in none of the Eu–Eu pairs at 4.73 Å, all at 8.85 Å and none at 10.03 Å", "energy_meV_per_magnetic_atom": 0.0}, {"order": "spins opposed in none of the Eu–Eu pairs at 4.73 Å, none at 8.85 Å and all at 10.03 Å", "energy_meV_per_magnetic_atom": 0.0}, {"order": "spins opposed in none of the Eu–Eu pairs at 4.73 Å, all at 8.85 Å and all at 10.03 Å", "energy_meV_per_magnetic_atom": 0.0}, {"order": "spins opposed in all of the Eu–Eu pairs at 4.73 Å, all at 8.85 Å and half at 10.03 Å", "energy_meV_per_magnetic_atom": 2.0}]}, "ground_state": {"method": "r²SCAN+rVV10", "program": "dft", "energy_above_hull_meV_per_atom": 14}, "notes_on_the_results": {"notes": ["By their coarse meshes of k-points, the list's energies can be several meV off.", "Learned potentials relaxed some other structures of this formula and put them higher, and DFT didn't calculate them, so one may still be lower.", "The magnetic order is undecided, since the lowest states are too close to rank with confidence. One of them has opposed spins and no net moment, and the values are for another.", "This is the lowest state found from 11 collinear starts. The list's distances and energies, per Eu, are from rougher runs with fewer k-points, on the structure relaxed from parallel spins. With the full k-points, and relaxed only where that promised a gain, the best other state lies within 0.1 meV per Eu of it. The gap depends on the order: in r²SCAN+rVV10 and on the same k-points, another state, with opposed spins and no net moment, has a gap that is 0.08 eV wider. In the rougher runs, an opposed order at +2.0 meV per Eu has a gap in r²SCAN+rVV10 that is 0.17 eV wider than parallel spins'. The list leaves out further states, from +1.1 up."]}}